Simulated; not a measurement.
{"formula": "FrSc(CO3)2", "space_group": "C2/c", "property": "band gap", "method": {"name": "HSE06, without phonons or spin–orbit coupling, but for the values that name the coupling", "program": "dft", "known_error": "In our tests on crystals other than halides to which it gave 4 to 6 eV, HSE06 missed 14 measured band gaps by 0.4 eV on average, nearly always too narrow, and 28 edges of absorption by as much, either way."}, "notes": ["The change that spin–orbit coupling makes to the gap is from HSE06 made self-consistent with it.", "Coordinates of k are in the reciprocal axes of the conventional cell.", "The remaining notes are on the crystal's structure and ground state.", "Nearly all the compounds of Fr from which the hull is built are copies of like elements' compounds, so a missing competing phase is likelier than usual."], "structure": {"cell": {"a": 8.94, "b": 9.362, "c": 7.86, "beta": 115.32}, "sites": [["Fr", "4e", 0, 0.1154, 0.25], ["Sc", "4e", 0, 0.6499, 0.25], ["C", "8f", 0.2085, 0.3857, 0.1976], ["O", "8f", 0.0981, 0.3477, 0.0365], ["O", "8f", 0.1557, 0.1848, 0.7235], ["O", "8f", 0.1837, 0.4922, 0.2851]], "relaxed_in": "r²SCAN", "starting_structure": "a guess, made by putting other elements into another crystal's structure, with its cell estimated from like compounds, by learned potentials and a fit to DFT's volumes"}, "values": {"band_gap_eV": 5.37, "gap_type": "indirect", "valence_top_at": "Γ", "conduction_bottom_at": "zone-boundary point k = (0, 1, 0)", "least_direct_gap_eV": 5.68, "least_direct_gap_at": "zone-boundary point k = (0, 1, 0)", "band_gap_with_spin_orbit_eV": 5.37, "least_direct_gap_with_spin_orbit_eV": 5.68}, "ground_state": {"method": "r²SCAN", "program": "dft", "energy_above_hull_meV_per_atom": 0, "band_gap_eV": 3.97, "band_gap_with_spin_orbit_eV": 3.97, "magnetic_order": "none"}, "run_times": {"this_property": ["HSE06 single point with band energies (20 atoms, 18 k-points, bands at 4 k-points): 26 s on 16 vCPUs (Intel Xeon).", "HSE06 single point (20 atoms, 12 k-points): 6 s on 16 vCPUs (AMD EPYC).", "HSE06+SOC single point (20 atoms, 12 k-points): 2.8 min on 32 vCPUs (Intel Xeon).", "Together these used 97 vCPU-minutes."]}}